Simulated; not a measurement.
{"material": "P-3m1 Ni₂In₃(01-11) on F-43m TmNiSb(110)", "family": "metals on semiconductors and insulators", "design": {"substrate": "TmNiSb", "film": "Ni2In3", "fit": 1}, "method": "One abrupt interface between two stoichiometric slabs in vacuum, at 0 K, with the film strained to the substrate. Indices are on the axes of each space group's standard setting. Each crystal was relaxed beforehand in r²SCAN+rVV10 in VASP. The learned potential PET-MAD ranked its faces and endings, and with D3 chose the arrangement, and but for magnetic metals and some other magnets set the film's thinning and inner displacements and each slab's far face, which DFT holds as they are. r²SCAN+rVV10 in our DFT code (PAW, 480 eV, dipole correction) relaxed up to 6 Å on each side of the interface, and the same atoms of each slab alone, for up to three pairs of endings. The values are those of the pair with the highest work of separation less the cost of its two cuts, which is the potential's less what the bare slabs gain in DFT. Band edges are those of the unstrained bulk crystals in HSE06, plus any spin–orbit shift from r²SCAN in VASP, lined up by the atoms' potentials in each slab's middle, and followed to the interface along any field there.", "check_against_measurements": {"summary": "The barriers were compared with published measurements on 249 pairs, whatever face was measured and with a pair's two barriers related by its measured gap, and were 0.45 eV off for electrons and 0.53 for holes (root mean square), with the largest misses on wide gaps. Their differences between two substrates under one metal beat predicting none, though for electrons only narrowly without the gaps of over 5 eV, but those between two metals on one substrate didn't: they were 0.44 eV off against 0.38, though 70% of those measured at 0.2 eV or more had the right sign. The works were compared with those of 62 pairs, mostly from liquid drops on ceramics or glass and then raised by 28% (the median by which the solid metals' calculated surface energies exceed their liquids' measured surface tensions), and were 0.76 J/m² too high on average, most of all on nitrides, SiC and diamond, and their differences were worse than predicting none (1.04 against 0.54 J/m²). The dipole is unchecked. Where two metals' barriers were calculated to differ by 0.65 eV or more, the measured difference was typically a third of that, so a ranking of metals is the calculation's, and may not hold in real contacts. The 25 electron barriers that were calculated at 0.6 eV or less, with 1.5 eV or more for holes, were 0.5 eV too low on average. About a fifth of the library was added after this comparison: most of its magnets, ordered alloys and semimetals, every crystal of over 24 atoms, and those with Pr, Nd or a noble gas. Eleven electron barriers with those metals, seven of them Cr's, were then 0.77 eV off, or 0.43 without Cr on BN, which was 2.2 eV too low. Three more were stopped unfinished.", "properties": {"electron barrier": {"bar": "missed, with an error in a change of substrate of 0.63 eV, against a bar of 0.40 and 1.31 for predicting no change", "least_change_taken_as_resolved": "0.65 eV"}, "hole barrier": {"bar": "missed, with an error in a change of substrate of 0.80 eV, against a bar of 0.40 and 1.71 for predicting no change", "least_change_taken_as_resolved": "0.8 eV"}}, "failed": {"a barrier's change between two metals on one substrate": "an error of 0.44 eV, against a bar of 0.40 and 0.38 for predicting no change", "work of separation": "an error in a change of 1.04 J/m², against a bar of 0.45 and 0.54 for predicting no change"}}, "known_limit": "Against measurements of liquid metals on crystals with a gap, this method's works of separation did worse than predicting no change. They are those of ideal, clean faces, and can be many times the measured ones, above all on diamond, SiC and nitrides. Where our DFT code holds a lanthanide's 4f shell in the core, it uses pslibrary's PAW files with an added f projector. That projector was set by agreement with VASP, so a repeat in VASP isn't wholly independent.", "warnings": ["The 4f electrons of Tm are held in the core, as for a trivalent atom, by pslibrary's PAW files with an added f projector that was set by agreement with VASP.", "Nothing tests how far the two crystals would react in time, or whether this interface could be grown. Other faces, endings or oxygen contents can give very different values."], "substrate": {"formula": "TmNiSb", "space_group": "F-43m", "lattice_lengths_A": [6.233, 6.233, 6.233], "face": "(110)", "cells_in_the_ending": 1, "outer_planes_before_relaxing": "TmNiSb, TmNiSb at 2.2 Å", "on_the_relaxed_bare_face": "each element's outermost atom lies at a depth of 0.0 Å for Sb, 0.1 Å for Tm and 0.3 Å for Ni", "hse06_gap_eV": 0.38, "r2scan_rvv10_gap_without_spin_orbit_coupling_eV": 0.36, "spin_orbit_coupling_included": true, "bare_ionisation_energy_eV": 3.91, "bare_electron_affinity_eV": 3.53}, "film": {"formula": "Ni2In3", "space_group": "P-3m1", "lattice_lengths_A": [4.377, 4.377, 5.264], "face": "(01-11)", "cells_in_the_ending": 1, "outer_planes_before_relaxing": "In, Ni at 0.4 Å, In at 1.0 Å, Ni at 1.6 Å", "on_the_relaxed_bare_face": "each element's outermost atom lies at a depth of 0.0 Å for In and 0.5 Å for Ni", "note": "The lattice lengths are the unstrained crystal's, and the bare levels the strained film's.", "bare_work_function_eV": 4.28}, "fit": "2 cells of Ni₂In₃(01-11) on 2 of TmNiSb(110), with [2-1-10] along [1-10], in 54.9 Å² and 100 atoms; the film is strained by +0.7% and −3.9% in the plane and +1.7% along its normal", "values": {"electron_barrier_eV": 0.13, "hole_barrier_eV": 0.26, "work_of_separation_J_per_m2": 1.86, "shortest_distance_across_A": 2.61, "interface_dipole_eV": 0.63}, "standard_errors": {}, "definitions": {"electron_barrier_eV": "The substrate's conduction edge less the Fermi level.", "hole_barrier_eV": "The Fermi level less the substrate's valence edge.", "work_of_separation_J_per_m2": "The energy to part the interface into two relaxed slabs, with the film still strained.", "shortest_distance_across_A": "The shortest distance between an atom of the substrate and one of the film.", "interface_dipole_eV": "How far joining raises the film's levels against the substrate's, from where a common vacuum level puts them."}, "search": ["the learned potential PET-MAD, with D3's dispersion, relaxed 32 placings, and has a work of separation of 1.89 J/m² for this one", "TmNiSb ends, before relaxing and in one cell of its face, in TmNiSb, TmNiSb at 2.2 Å", "Ni₂In₃ ends, before relaxing and in one cell of its face, in In, Ni at 0.4 Å, In at 1.0 Å, Ni at 1.6 Å", "the potential has no spin, and was given Y in place of Tm"], "other_endings": [], "bonding": "shortest distance across 2.61 Å (Ni–Ni, the film's atom first); contacts within 1.17 times their covalent radii and 0.7 Å of both atoms' shortest: Ni–Ni 3.6 per nm² at 2.61–2.62 Å, Ni–Sb 3.6 per nm² at 2.70 Å, In–Sb 3.6 per nm² at 2.79 Å, In–Ni 7.3 per nm² at 2.85–2.92 Å, Ni–Tm 7.3 per nm² at 3.01–3.24 Å, In–Tm 7.3 per nm² at 3.05–3.29 Å", "structure": {"cell_A": [[4.408, 0.0, 0.0], [0.0, 12.467, 0.0], [0.0, 0.0, 48.0]], "symbols": "Tm Ni Sb Tm Ni Sb Tm Ni Sb Tm Ni Sb Tm Ni Sb Tm Ni Sb Tm Ni Sb Tm Ni Sb Tm Ni Sb Tm Ni Sb Tm Ni Sb Tm Ni Sb Tm Ni Sb Tm Ni Sb Tm Ni Sb Tm Ni Sb Tm Ni Sb Tm Ni Sb Tm Ni Sb Tm Ni Sb In Ni In Ni In In Ni In Ni In In Ni In Ni In In Ni In Ni In In Ni In Ni In In Ni In Ni In In Ni In Ni In In Ni In Ni In", "substrate_atoms": 60, "positions_from_the_learned_potential_A": [[2.2, 3.17, 7.49], [4.4, 1.49, 7.69], [2.2, 6.29, 7.43], [0.0, 0.0, 9.77], [2.2, 4.65, 9.76], [4.41, 3.13, 9.74], [2.2, 3.12, 12.01], [0.0, 1.56, 12.01], [2.2, 0.0, 12.01], [4.41, 0.0, 14.21], [2.2, 4.67, 14.21], [0.0, 3.12, 14.21], [2.2, 3.12, 16.42], [0.0, 1.56, 16.42], [2.2, 0.0, 16.42], [0.0, 0.0, 18.62], [2.2, 4.67, 18.62], [4.41, 3.12, 18.62], [2.2, 3.12, 20.82], [4.41, 1.56, 20.82], [2.2, 0.0, 20.82], [4.39, 12.46, 23.08], [2.23, 4.68, 23.05], [0.03, 3.11, 23.05], [2.29, 3.14, 25.25], [0.03, 1.53, 25.29], [2.15, 0.01, 25.39], [4.17, 0.12, 27.72], [2.41, 4.64, 27.66], [0.19, 3.26, 27.34], [2.2, 9.4, 7.49], [4.4, 7.72, 7.69], [2.2, 0.06, 7.43], [0.0, 6.24, 9.77], [2.2, 10.88, 9.76], [4.41, 9.36, 9.74], [2.2, 9.35, 12.01], [0.0, 7.79, 12.01], [2.2, 6.23, 12.01], [4.41, 6.23, 14.21], [2.2, 10.91, 14.21], [0.0, 9.35, 14.21], [2.2, 9.35, 16.42], [0.0, 7.79, 16.42], [2.2, 6.23, 16.42], [0.0, 6.23, 18.62], [2.2, 10.91, 18.62], [4.41, 9.35, 18.62], [2.2, 9.35, 20.82], [4.41, 7.79, 20.82], [2.2, 6.23, 20.82], [0.02, 6.23, 23.08], [2.18, 10.91, 23.05], [4.37, 9.34, 23.05], [2.12, 9.37, 25.25], [4.37, 7.76, 25.3], [2.26, 6.24, 25.39], [0.24, 6.36, 27.73], [2.0, 10.88, 27.66], [4.22, 9.49, 27.34], [1.1, 2.09, 40.57], [3.31, 0.59, 40.07], [1.1, 11.68, 39.9], [1.1, 4.3, 39.09], [3.31, 2.74, 38.68], [3.31, 0.08, 37.51], [3.31, 4.77, 37.14], [1.1, 3.46, 36.57], [3.31, 2.17, 35.95], [1.1, 0.61, 35.6], [3.28, 4.22, 34.42], [1.09, 2.65, 34.05], [3.29, 1.34, 33.46], [1.12, 0.05, 32.86], [1.06, 4.75, 32.49], [0.97, 2.14, 31.41], [3.49, 0.49, 30.88], [1.33, 11.79, 30.25], [0.92, 4.24, 29.76], [3.02, 2.63, 29.56], [3.31, 8.33, 40.57], [1.1, 6.83, 40.07], [3.31, 5.45, 39.9], [3.31, 10.53, 39.09], [1.1, 8.97, 38.68], [1.1, 6.31, 37.51], [1.11, 11.01, 37.14], [3.31, 9.69, 36.57], [1.1, 8.4, 35.95], [3.31, 6.85, 35.6], [1.13, 10.45, 34.42], [3.32, 8.89, 34.05], [1.12, 7.57, 33.46], [3.29, 6.28, 32.86], [3.35, 10.98, 32.49], [3.43, 8.37, 31.4], [0.93, 6.72, 30.87], [3.09, 5.55, 30.25], [3.49, 10.47, 29.76], [1.38, 8.88, 29.56]], "relaxed_positions_A": [[2.2, 3.17, 7.49], [4.4, 1.49, 7.69], [2.2, 6.29, 7.43], [0.0, 0.0, 9.77], [2.2, 4.65, 9.76], [4.41, 3.13, 9.74], [2.2, 3.12, 12.01], [0.0, 1.56, 12.01], [2.2, 0.0, 12.01], [4.41, 0.0, 14.21], [2.2, 4.67, 14.21], [0.0, 3.12, 14.21], [2.2, 3.12, 16.42], [0.0, 1.56, 16.42], [2.2, 0.0, 16.42], [0.0, 0.0, 18.62], [2.2, 4.67, 18.62], [4.41, 3.12, 18.62], [2.2, 3.12, 20.82], [4.41, 1.56, 20.82], [2.2, 0.0, 20.82], [4.39, 12.47, 23.06], [2.23, 4.69, 23.03], [0.04, 3.12, 23.01], [2.3, 3.13, 25.19], [0.03, 1.54, 25.23], [2.15, 0.02, 25.32], [4.17, 0.13, 27.65], [2.39, 4.71, 27.52], [0.19, 3.29, 27.24], [2.2, 9.4, 7.49], [4.4, 7.72, 7.69], [2.2, 0.06, 7.43], [0.0, 6.24, 9.77], [2.2, 10.88, 9.76], [4.41, 9.36, 9.74], [2.2, 9.35, 12.01], [0.0, 7.79, 12.01], [2.2, 6.23, 12.01], [4.41, 6.23, 14.21], [2.2, 10.91, 14.21], [0.0, 9.35, 14.21], [2.2, 9.35, 16.42], [0.0, 7.79, 16.42], [2.2, 6.23, 16.42], [0.0, 6.23, 18.62], [2.2, 10.91, 18.62], [4.41, 9.35, 18.62], [2.2, 9.35, 20.82], [4.41, 7.79, 20.82], [2.2, 6.23, 20.82], [0.02, 6.23, 23.06], [2.18, 10.92, 23.03], [4.37, 9.35, 23.01], [2.11, 9.37, 25.19], [4.38, 7.77, 25.23], [2.26, 6.25, 25.32], [0.23, 6.37, 27.65], [2.02, 10.94, 27.52], [4.22, 9.52, 27.24], [1.1, 2.05, 40.48], [3.31, 0.55, 39.99], [1.1, 11.64, 39.82], [1.1, 4.25, 39.01], [3.3, 2.7, 38.6], [3.31, 0.04, 37.42], [3.31, 4.73, 37.06], [1.1, 3.42, 36.49], [3.31, 2.13, 35.86], [1.1, 0.57, 35.52], [3.28, 4.18, 34.33], [1.09, 2.61, 33.98], [3.3, 1.3, 33.37], [1.14, 0.02, 32.76], [1.05, 4.72, 32.38], [1.0, 2.11, 31.31], [3.46, 0.49, 30.78], [1.3, 11.76, 30.15], [0.95, 4.24, 29.65], [3.05, 2.64, 29.47], [3.3, 8.28, 40.48], [1.1, 6.78, 39.99], [3.3, 5.41, 39.82], [3.31, 10.49, 39.01], [1.1, 8.93, 38.6], [1.1, 6.27, 37.42], [1.1, 10.97, 37.06], [3.31, 9.65, 36.49], [1.1, 8.36, 35.86], [3.31, 6.8, 35.52], [1.13, 10.42, 34.33], [3.32, 8.85, 33.98], [1.11, 7.54, 33.37], [3.27, 6.26, 32.76], [3.36, 10.95, 32.38], [3.41, 8.35, 31.31], [0.95, 6.72, 30.78], [3.11, 5.53, 30.15], [3.46, 10.47, 29.65], [1.35, 8.87, 29.47]], "largest_force_eV_per_A": 0.028}, "run_times": ["structure search with the learned potential PET-MAD and D3 (100 atoms): 92 s on 16 vCPUs (AMD EPYC).", "r²SCAN+rVV10 potentials and edges of a bulk crystal in our DFT code (3 atoms): 7 s on 16 vCPUs (AMD EPYC).", "HSE06 band edges of a bulk crystal in our DFT code (3 atoms): 15 s on 16 vCPUs (AMD EPYC).", "r²SCAN+rVV10 relaxation of a slab in our DFT code, 3 runs (40 to 100 atoms): 154 to 561 s each on 16 vCPUs (Intel Xeon).", "r²SCAN+rVV10 single point of a slab in our DFT code, 3 runs (40 to 100 atoms): 85 to 645 s each on 16 vCPUs (Intel Xeon)."]}